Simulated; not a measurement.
{"formula": "Eu3Po(SO4)4", "space_group": "Pm", "property": "a calculation that gave no result", "of": {"calculation": "the analysis of the Fermi level"}, "method": {"name": "the analysis of the Fermi level, for the crystal as relaxed in r²SCAN", "program": "dft"}, "notes": ["The remaining notes are on the crystal's structure and ground state.", "Nearly all the compounds of Po from which the hull is built are copies of like elements' compounds, so a missing competing phase is likelier than usual.", "r²SCAN puts Eu's filled 4f levels too high, which narrows the gap of a compound of divalent Eu or closes it, and its volume can be 5% too small.", "Without a U, r²SCAN can turn an insulating oxide or halide with moments into a metal.", "r²SCAN can give a metal moments that are too large, or that the real one lacks, and can choose the wrong order."], "caution": "The crystal's structure or ground state is in some doubt; see the notes after the results.", "structure": {"cell": {"a": 8.311, "b": 5.163, "c": 8.233, "beta": 93.98}, "sites": [["Eu", "1a", 0, 0, 0], ["Eu", "1a", 0.069, 0, 0.5065], ["Eu", "1b", 0.4092, 0.5, 0.0989], ["Po", "1b", 0.5625, 0.5, 0.5828], ["S", "1a", 0.4134, 0, 0.8553], ["S", "1a", 0.6738, 0, 0.3038], ["S", "1b", 0.0158, 0.5, 0.2356], ["S", "1b", 0.0768, 0.5, 0.7461], ["O", "1a", 0.321, 0, 0.0066], ["O", "1a", 0.3036, 0, 0.7092], ["O", "1a", 0.7675, 0, 0.1588], ["O", "1a", 0.7783, 0, 0.454], ["O", "1b", 0.1866, 0.5, 0.8949], ["O", "1b", 0.1624, 0.5, 0.5967], ["O", "1b", 0.923, 0.5, 0.0765], ["O", "1b", 0.9162, 0.5, 0.3728], ["O", "2c", -0.0241, 0.262, 0.7477], ["O", "2c", 0.1253, 0.2658, 0.2417], ["O", "2c", 0.5676, 0.2342, 0.3005], ["O", "2c", 0.515, 0.2374, 0.8638]], "relaxed_in": "r²SCAN", "starting_structure": "a guess, made by putting other elements into another crystal's structure, with its cell estimated from like compounds, by learned potentials and a fit to DFT's volumes"}, "ground_state": {"method": "r²SCAN", "program": "dft", "energy_above_hull_meV_per_atom": 76, "magnetic_order": "antiferromagnetic"}, "notes_on_the_results": {"notes": ["The DFT code has no result, since this run didn't finish.", "The remaining notes are on the crystal's structure and ground state.", "The crystal's relaxation moved far from the starting structure.", "Another structure of this formula, one built by analogy with a form of Ba₃PbS₄O₁₆, in space group Pm too but with its atoms arranged differently, lies 10 meV per atom below the crystal.", "Relaxing the crystal in its magnetic order failed or led to another order, so its structure is not its own minimum.", "The ground state's Fermi level lies less than 0.1 eV below a gap of about 0.7 eV, with 2 holes between them for every 48 atoms."]}, "run_times": {"this_calculation": ["r²SCAN single point with density of states, with its SCF unconverged (48 atoms, 100 k-points, 448-point k-mesh for the density of states, spin-polarised): 10 min on 16 vCPUs (AMD EPYC).", "r²SCAN single point with density of states, with its SCF unconverged, 2 runs (48 atoms, 294 k-points, 448-point k-mesh for the density of states, spin-polarised): 25 to 49 min each on 32 vCPUs (AMD EPYC).", "r²SCAN single point with density of states (48 atoms, 100 k-points, 448-point k-mesh for the density of states, spin-polarised): 62 min on 32 vCPUs (AMD EPYC).", "r²SCAN single point with density of states, out of memory (48 atoms, 294 k-points, 448-point k-mesh for the density of states, spin-polarised): 3 s on 32 vCPUs (AMD EPYC).", "Together these used 75 vCPU-hours."]}}